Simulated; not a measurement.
{"material": "I4₁/amd TbAsO₄(100) on R-3m KPrS₂(0001)", "family": "junctions of semiconductors and insulators", "design": {"substrate": "KPrS2", "film": "TbAsO4", "fit": 1}, "method": "One abrupt interface between two stoichiometric slabs in vacuum, at 0 K, with the film strained to the substrate. Indices are on the axes of each space group's standard setting. Each crystal was relaxed beforehand in r²SCAN+rVV10 in VASP. The learned potential PET-MAD ranked its faces and endings, and with D3 chose the arrangement, and but for magnetic metals and some other magnets set the film's thinning and inner displacements and each slab's far face, which DFT holds as they are. r²SCAN+rVV10 in our DFT code (PAW, 480 eV, dipole correction) relaxed up to 6 Å on each side of the interface, and the same atoms of each slab alone, for up to three pairs of endings. The values are those of the pair with the highest work of separation less the cost of its two cuts, which is the potential's less what the bare slabs gain in DFT. Band edges are those of the unstrained bulk crystals in HSE06, plus any spin–orbit shift from r²SCAN in VASP, lined up by the atoms' potentials in each slab's middle, and followed to the interface along any field there.", "check_against_measurements": {"summary": "The valence offsets were compared with published measurements on 103 pairs, whatever face was measured, and the conduction offsets on 40, many of them derived from measured gaps. They were 0.91 and 0.93 eV off (root mean square). Half of the valence offsets were within 0.38 eV, but 19 missed by over 1 eV, and the worst by 3.9 eV. Sorted afterwards, those with a face that is said to be made neutral by a partly filled plane, or with a warning of a field, did no better than predicting no change, and those with a gap of over 6 eV were about 1.2 eV off. The work and the dipole are unchecked. About a fifth of the library was added after this comparison: most of its magnets, ordered alloys and semimetals, every crystal of over 24 atoms, and those with Pr, Nd or a noble gas.", "properties": {"valence offset": {"bar": "missed, with a mean error in a change of 0.92 eV, against a bar of 0.35 and 1.76 for predicting no change", "least_change_taken_as_resolved": "0.95 eV"}, "conduction offset": {"bar": "missed, with a mean error in a change of 0.70 eV, against a bar of 0.35 and 1.42 for predicting no change", "least_change_taken_as_resolved": "0.95 eV"}}}, "known_limit": "Where our DFT code holds a lanthanide's 4f shell in the core, it uses pslibrary's PAW files with an added f projector. That projector was set by agreement with VASP, so a repeat in VASP isn't wholly independent.", "warnings": ["The 4f electrons of Pr and Tb are held in the core, as for a trivalent atom, by pslibrary's PAW files with an added f projector that was set by agreement with VASP.", "In real KPrS₂, 4f levels can lie inside this gap, which may then be narrower, and neither code has them.", "Nothing tests how far the two crystals would react in time, or whether this interface could be grown. Other faces, endings or oxygen contents can give very different values."], "caution": "Some of these results are doubtful; see the notes after them.", "substrate": {"formula": "KPrS2", "space_group": "R-3m", "lattice_lengths_A": [4.207, 4.207, 21.896], "face": "(0001)", "cells_in_the_ending": 2, "outer_planes_before_relaxing": "K, S₂ at 2.1 Å", "on_the_relaxed_bare_face": "each element's outermost atom lies at a depth of 0.0 Å for K, 1.7 Å for S and 3.3 Å for Pr", "hse06_gap_eV": 3.08, "r2scan_rvv10_gap_without_spin_orbit_coupling_eV": 2.54, "spin_orbit_coupling_included": true, "bare_ionisation_energy_eV": 2.84, "bare_electron_affinity_eV": -0.23}, "film": {"formula": "TbAsO4", "space_group": "I4_1/amd", "lattice_lengths_A": [7.066, 7.066, 6.319], "face": "(100)", "cells_in_the_ending": 1, "outer_planes_before_relaxing": "O₂, Tb₂As₂O₄ at 1.3 Å, O₂ at 2.6 Å", "on_the_relaxed_bare_face": "each element's outermost atom lies at a depth of 0.0 Å for O, 1.2 Å for As and 1.3 Å for Tb", "note": "The lattice lengths are the unstrained crystal's, and the bare levels the strained film's.", "hse06_gap_eV": 6.0, "r2scan_rvv10_gap_without_spin_orbit_coupling_eV": 4.71, "spin_orbit_coupling_included": true, "bare_ionisation_energy_eV": 9.0, "bare_electron_affinity_eV": 3.0}, "fit": "2 cells of TbAsO₄(100) on 6 of KPrS₂(0001), with [010] along [10-10], in 92.0 Å² and 216 atoms; the film is strained by +3.1% and −0.1% in the plane and −0.4% along its normal", "values": {"valence_offset_eV": -5.33, "conduction_offset_eV": -2.4, "work_of_separation_J_per_m2": 0.21, "shortest_distance_across_A": 2.78, "interface_dipole_eV": 0.83, "alignment": "staggered (type II), with the lower conduction edge in TbAsO₄ and the higher valence edge in KPrS₂"}, "standard_errors": {"valence_offset_eV": 0.2, "conduction_offset_eV": 0.2, "interface_dipole_eV": 0.2}, "definitions": {"valence_offset_eV": "The film's valence edge less the substrate's.", "conduction_offset_eV": "The film's conduction edge less the substrate's.", "work_of_separation_J_per_m2": "The energy to part the interface into two relaxed slabs, with the film still strained.", "shortest_distance_across_A": "The shortest distance between an atom of the substrate and one of the film.", "interface_dipole_eV": "How far joining raises the film's levels against the substrate's, from where a common vacuum level puts them.", "standard_errors": "Rough allowances for tied endings, a field in a slab, charge in r²SCAN's bands or a semimetal's gap on the k-mesh. They aren't statistical, and leave out the method's own error."}, "search": ["the learned potential PET-MAD, with D3's dispersion, relaxed 32 placings, and has a work of separation of 0.48 J/m² for this one", "KPrS₂(0001) is made neutral by a partly filled outer plane, and ends, before relaxing and in 2 cells of its face, in K, S₂ at 2.1 Å", "TbAsO₄ ends, before relaxing and in one cell of its face, in O₂, Tb₂As₂O₄ at 1.3 Å, O₂ at 2.6 Å", "the potential has no spin, and was given La in place of Pr and Y in place of Tb"], "other_endings": [], "bonding": "shortest distance across 2.78 Å (O–K, the film's atom first); contacts within 1.17 times their covalent radii and 0.7 Å of both atoms' shortest: O–K 4.3 per nm² at 2.78–3.10 Å, Tb–K 1.1 per nm² at 4.00 Å", "structure": {"cell_A": [[0.0, 7.287, 0.0], [-12.622, 0.0, 0.0], [0.0, 0.0, 57.6]], "symbols": "K S S Pr Pr S S K K S S Pr Pr S S K K S S Pr Pr S S K K S S Pr Pr S S K K S S Pr Pr S S K K S S Pr Pr S S K K S S Pr Pr S S K K S S Pr Pr S S K K S S Pr Pr S S K O O Tb Tb As As O O O O O O O O Tb Tb As As O O O O O O O O Tb Tb As As O O O O O O O O Tb Tb As As O O O O O O O O Tb Tb As As O O O O O O O O Tb Tb As As O O O O O O O O Tb Tb As As O O O O O O O O Tb Tb As As O O O O O O O O Tb Tb As As O O O O O O O O Tb Tb As As O O O O O O O O Tb Tb As As O O O O O O O O Tb Tb As As O O O O O O", "substrate_atoms": 72, "positions_from_the_learned_potential_A": [[-6.31, 3.67, 7.02], [-8.42, 2.46, 8.79], [-6.31, 6.05, 8.85], [-6.31, 1.2, 10.35], [-4.21, 4.88, 10.43], [-4.21, 0.03, 11.96], [-6.31, 3.61, 11.96], [-4.21, 2.43, 14.03], [-6.31, 6.07, 14.03], [-6.31, 1.21, 16.13], [-8.41, 4.86, 16.13], [-4.21, 7.29, 17.68], [-6.31, 3.64, 17.68], [-6.31, 6.07, 19.23], [-4.21, 2.43, 19.23], [-6.31, 1.21, 21.33], [-4.21, 4.86, 21.33], [-8.43, 7.25, 23.32], [-6.31, 3.67, 23.29], [-6.31, 6.1, 24.95], [-4.2, 2.42, 24.87], [-4.26, 4.82, 26.47], [-6.32, 1.26, 26.37], [-6.41, 3.56, 28.3], [-2.11, 3.67, 7.02], [-4.21, 2.46, 8.79], [-2.11, 6.05, 8.85], [-2.11, 1.2, 10.35], [-0.01, 4.88, 10.43], [-0.0, 0.03, 11.96], [-2.11, 3.61, 11.96], [-0.0, 2.43, 14.03], [-2.1, 6.07, 14.03], [-2.1, 1.21, 16.13], [-4.21, 4.86, 16.13], [-0.0, 7.29, 17.68], [-2.1, 3.64, 17.68], [-2.1, 6.07, 19.23], [-0.0, 2.43, 19.23], [-2.1, 1.21, 21.33], [-0.0, 4.86, 21.33], [-4.19, 7.26, 23.34], [-2.1, 3.69, 23.33], [-2.1, 6.09, 25.03], [-0.0, 2.42, 24.92], [-12.61, 4.81, 26.55], [-2.12, 1.26, 26.4], [-2.23, 3.66, 28.44], [-10.52, 3.67, 7.02], [-0.0, 2.46, 8.79], [-10.52, 6.05, 8.85], [-10.52, 1.2, 10.35], [-8.42, 4.88, 10.43], [-8.42, 0.03, 11.96], [-10.52, 3.61, 11.96], [-8.41, 2.43, 14.03], [-10.52, 6.07, 14.03], [-10.52, 1.21, 16.13], [-12.62, 4.86, 16.13], [-8.41, 7.29, 17.68], [-10.52, 3.64, 17.68], [-10.52, 6.07, 19.23], [-8.41, 2.43, 19.23], [-10.52, 1.21, 21.33], [-8.41, 4.86, 21.33], [-0.01, 7.26, 23.36], [-10.53, 3.68, 23.32], [-10.54, 6.09, 25.01], [-8.42, 2.41, 24.84], [-8.4, 4.82, 26.43], [-10.5, 1.26, 26.38], [-10.28, 3.55, 28.45], [-11.9, 5.47, 50.58], [-0.03, 1.82, 50.58], [-8.24, 1.83, 49.26], [-10.01, 5.47, 49.26], [-6.78, 5.47, 49.4], [-11.47, 1.82, 49.41], [-7.92, 4.19, 49.41], [-10.33, 3.1, 49.41], [-7.92, 6.74, 49.41], [-10.33, 0.55, 49.41], [-12.51, 1.83, 48.03], [-12.04, 5.47, 48.03], [-8.8, 1.83, 47.08], [-9.45, 5.47, 47.08], [-11.49, 5.47, 45.83], [-6.75, 1.83, 45.83], [-9.93, 1.82, 45.82], [-8.31, 5.47, 45.82], [-11.0, 0.52, 45.82], [-7.24, 6.78, 45.83], [-11.0, 3.13, 45.82], [-7.24, 4.16, 45.82], [-9.41, 5.47, 44.54], [-8.83, 1.83, 44.54], [-11.99, 5.47, 43.6], [-12.57, 1.82, 43.6], [-8.32, 1.83, 42.31], [-9.92, 5.47, 42.31], [-6.77, 5.47, 42.31], [-11.47, 1.82, 42.31], [-7.83, 4.15, 42.31], [-10.41, 3.15, 42.31], [-7.84, 6.79, 42.31], [-10.41, 0.51, 42.31], [-12.57, 1.82, 41.02], [-11.99, 5.47, 41.02], [-8.83, 1.83, 40.08], [-9.41, 5.46, 40.08], [-11.48, 5.47, 38.79], [-6.76, 1.82, 38.79], [-9.93, 1.82, 38.79], [-8.31, 5.47, 38.79], [-10.99, 0.5, 38.79], [-7.26, 6.79, 38.79], [-10.99, 3.14, 38.79], [-7.25, 4.15, 38.79], [-9.41, 5.47, 37.5], [-8.83, 1.83, 37.5], [-11.99, 5.47, 36.56], [-12.57, 1.82, 36.57], [-8.34, 1.82, 35.32], [-9.9, 5.47, 35.32], [-6.78, 5.47, 35.29], [-11.46, 1.82, 35.3], [-7.85, 4.16, 35.26], [-10.39, 3.13, 35.26], [-7.85, 6.77, 35.25], [-10.39, 0.52, 35.25], [-12.59, 1.82, 34.01], [-11.96, 5.47, 34.02], [-8.88, 1.82, 33.04], [-9.35, 5.45, 33.02], [-11.4, 5.48, 31.89], [-6.85, 1.79, 31.89], [-9.93, 1.83, 31.69], [-8.32, 5.45, 31.65], [-11.06, 0.53, 31.68], [-7.19, 6.75, 31.65], [-11.08, 3.1, 31.62], [-7.15, 4.18, 31.58], [-9.5, 5.4, 30.47], [-8.77, 1.9, 30.49], [-5.59, 5.47, 50.58], [-6.34, 1.82, 50.58], [-1.93, 1.83, 49.26], [-3.69, 5.47, 49.26], [-0.47, 5.47, 49.4], [-5.16, 1.82, 49.41], [-1.61, 4.19, 49.41], [-4.02, 3.1, 49.41], [-1.61, 6.74, 49.41], [-4.01, 0.55, 49.41], [-6.2, 1.83, 48.03], [-5.73, 5.47, 48.03], [-2.48, 1.83, 47.08], [-3.14, 5.47, 47.08], [-5.18, 5.47, 45.83], [-0.44, 1.83, 45.83], [-3.62, 1.82, 45.82], [-2.0, 5.47, 45.82], [-4.69, 0.52, 45.82], [-0.93, 6.78, 45.83], [-4.69, 3.13, 45.82], [-0.93, 4.16, 45.82], [-3.1, 5.47, 44.54], [-2.52, 1.83, 44.54], [-5.68, 5.47, 43.6], [-6.26, 1.82, 43.6], [-2.01, 1.83, 42.31], [-3.61, 5.47, 42.31], [-0.46, 5.47, 42.31], [-5.16, 1.82, 42.31], [-1.52, 4.15, 42.31], [-4.1, 3.15, 42.31], [-1.53, 6.79, 42.31], [-4.1, 0.51, 42.31], [-6.26, 1.82, 41.02], [-5.68, 5.47, 41.02], [-2.52, 1.83, 40.08], [-3.1, 5.46, 40.08], [-5.17, 5.47, 38.79], [-0.45, 1.82, 38.79], [-3.62, 1.82, 38.79], [-2.0, 5.47, 38.79], [-4.68, 0.5, 38.79], [-0.94, 6.79, 38.79], [-4.68, 3.14, 38.79], [-0.94, 4.15, 38.79], [-3.1, 5.47, 37.5], [-2.52, 1.83, 37.5], [-5.68, 5.47, 36.56], [-6.26, 1.82, 36.57], [-2.03, 1.83, 35.32], [-3.59, 5.47, 35.32], [-0.47, 5.47, 35.29], [-5.15, 1.82, 35.3], [-1.54, 4.16, 35.25], [-4.08, 3.13, 35.26], [-1.54, 6.77, 35.25], [-4.08, 0.52, 35.26], [-6.28, 1.82, 34.02], [-5.66, 5.46, 34.01], [-2.58, 1.83, 33.05], [-3.06, 5.46, 33.05], [-5.08, 5.48, 31.89], [-0.53, 1.81, 31.89], [-3.62, 1.82, 31.69], [-2.0, 5.46, 31.7], [-4.75, 0.53, 31.68], [-0.87, 6.75, 31.69], [-4.78, 3.09, 31.63], [-0.85, 4.19, 31.65], [-3.16, 5.41, 30.49], [-2.45, 1.86, 30.5]], "relaxed_positions_A": [[-6.31, 3.67, 7.02], [-8.42, 2.46, 8.79], [-6.31, 6.05, 8.85], [-6.31, 1.2, 10.35], [-4.21, 4.88, 10.43], [-4.21, 0.03, 11.96], [-6.31, 3.61, 11.96], [-4.21, 2.43, 14.03], [-6.31, 6.07, 14.03], [-6.31, 1.21, 16.13], [-8.41, 4.86, 16.13], [-4.21, 7.29, 17.68], [-6.31, 3.64, 17.68], [-6.31, 6.07, 19.23], [-4.21, 2.43, 19.23], [-6.31, 1.21, 21.33], [-4.21, 4.86, 21.33], [-8.43, 7.26, 23.42], [-6.3, 3.66, 23.4], [-6.31, 6.1, 24.98], [-4.2, 2.41, 24.94], [-4.25, 4.84, 26.55], [-6.32, 1.24, 26.5], [-6.38, 3.61, 28.26], [-2.11, 3.67, 7.02], [-4.21, 2.46, 8.79], [-2.11, 6.05, 8.85], [-2.11, 1.2, 10.35], [-0.01, 4.88, 10.43], [-0.0, 0.03, 11.96], [-2.11, 3.61, 11.96], [0.0, 2.43, 14.03], [-2.1, 6.07, 14.03], [-2.1, 1.21, 16.13], [-4.21, 4.86, 16.13], [0.0, 7.29, 17.68], [-2.1, 3.64, 17.68], [-2.1, 6.07, 19.23], [0.0, 2.43, 19.23], [-2.1, 1.21, 21.33], [0.0, 4.86, 21.33], [-4.18, 7.26, 23.44], [-2.09, 3.69, 23.45], [-2.09, 6.1, 25.07], [0.0, 2.41, 25.0], [-12.59, 4.82, 26.66], [-2.11, 1.25, 26.51], [-2.22, 3.66, 28.38], [-10.52, 3.67, 7.02], [-0.0, 2.46, 8.79], [-10.52, 6.05, 8.85], [-10.52, 1.2, 10.35], [-8.42, 4.88, 10.43], [-8.42, 0.03, 11.96], [-10.52, 3.61, 11.96], [-8.41, 2.43, 14.03], [-10.52, 6.07, 14.03], [-10.52, 1.21, 16.13], [-12.62, 4.86, 16.13], [-8.41, 7.29, 17.68], [-10.52, 3.64, 17.68], [-10.52, 6.07, 19.23], [-8.41, 2.43, 19.23], [-10.52, 1.21, 21.33], [-8.41, 4.86, 21.33], [-0.01, 7.26, 23.47], [-10.54, 3.67, 23.43], [-10.53, 6.1, 25.04], [-8.42, 2.41, 24.91], [-8.39, 4.83, 26.49], [-10.49, 1.23, 26.51], [-10.3, 3.57, 28.37], [-11.9, 5.46, 50.54], [-0.03, 1.82, 50.54], [-8.24, 1.82, 49.22], [-10.01, 5.46, 49.23], [-6.78, 5.46, 49.37], [-11.47, 1.82, 49.37], [-7.92, 4.18, 49.37], [-10.33, 3.1, 49.38], [-7.92, 6.74, 49.37], [-10.33, 0.54, 49.38], [-12.51, 1.82, 48.0], [-12.04, 5.46, 48.0], [-8.8, 1.82, 47.05], [-9.45, 5.46, 47.05], [-11.5, 5.47, 45.79], [-6.75, 1.82, 45.79], [-9.93, 1.82, 45.79], [-8.31, 5.46, 45.79], [-11.0, 0.51, 45.79], [-7.24, 6.77, 45.79], [-11.01, 3.13, 45.79], [-7.24, 4.16, 45.79], [-9.41, 5.46, 44.5], [-8.83, 1.82, 44.5], [-11.99, 5.47, 43.57], [-12.57, 1.82, 43.57], [-8.33, 1.82, 42.28], [-9.92, 5.46, 42.28], [-6.78, 5.46, 42.28], [-11.47, 1.82, 42.28], [-7.84, 4.14, 42.28], [-10.41, 3.14, 42.28], [-7.84, 6.78, 42.27], [-10.41, 0.5, 42.28], [-12.57, 1.82, 40.98], [-11.99, 5.46, 40.98], [-8.84, 1.83, 40.05], [-9.41, 5.46, 40.05], [-11.48, 5.46, 38.76], [-6.77, 1.82, 38.76], [-9.93, 1.82, 38.76], [-8.32, 5.46, 38.76], [-10.99, 0.5, 38.76], [-7.26, 6.79, 38.76], [-10.99, 3.14, 38.75], [-7.25, 4.15, 38.76], [-9.41, 5.46, 37.46], [-8.83, 1.82, 37.46], [-11.99, 5.47, 36.53], [-12.57, 1.82, 36.53], [-8.34, 1.82, 35.24], [-9.91, 5.46, 35.24], [-6.78, 5.46, 35.24], [-11.47, 1.82, 35.24], [-7.85, 4.16, 35.24], [-10.4, 3.13, 35.24], [-7.85, 6.77, 35.23], [-10.4, 0.51, 35.24], [-12.61, 1.83, 33.98], [-11.95, 5.46, 33.98], [-8.89, 1.83, 33.02], [-9.35, 5.44, 33.01], [-11.42, 5.48, 31.78], [-6.84, 1.79, 31.79], [-9.93, 1.83, 31.65], [-8.32, 5.45, 31.63], [-11.05, 0.54, 31.67], [-7.2, 6.74, 31.65], [-11.09, 3.09, 31.6], [-7.16, 4.19, 31.58], [-9.51, 5.42, 30.46], [-8.76, 1.88, 30.46], [-5.59, 5.46, 50.54], [-6.35, 1.82, 50.54], [-1.93, 1.82, 49.22], [-3.7, 5.46, 49.23], [-0.47, 5.46, 49.37], [-5.16, 1.82, 49.37], [-1.61, 4.18, 49.37], [-4.02, 3.1, 49.38], [-1.61, 6.74, 49.37], [-4.02, 0.54, 49.38], [-6.2, 1.82, 48.0], [-5.73, 5.46, 48.0], [-2.49, 1.82, 47.05], [-3.14, 5.46, 47.05], [-5.19, 5.47, 45.79], [-0.44, 1.82, 45.79], [-3.62, 1.82, 45.79], [-2.0, 5.46, 45.79], [-4.69, 0.51, 45.79], [-0.93, 6.77, 45.79], [-4.7, 3.13, 45.79], [-0.93, 4.16, 45.79], [-3.1, 5.46, 44.5], [-2.52, 1.82, 44.5], [-5.68, 5.47, 43.57], [-6.26, 1.82, 43.57], [-2.02, 1.82, 42.28], [-3.61, 5.46, 42.28], [-0.47, 5.46, 42.28], [-5.16, 1.82, 42.28], [-1.53, 4.14, 42.28], [-4.1, 3.14, 42.28], [-1.53, 6.78, 42.27], [-4.1, 0.5, 42.28], [-6.26, 1.82, 40.98], [-5.68, 5.46, 40.98], [-2.53, 1.83, 40.05], [-3.1, 5.46, 40.05], [-5.17, 5.46, 38.76], [-0.46, 1.82, 38.76], [-3.62, 1.82, 38.76], [-2.01, 5.46, 38.76], [-4.68, 0.5, 38.76], [-0.95, 6.79, 38.76], [-4.68, 3.14, 38.75], [-0.94, 4.15, 38.76], [-3.1, 5.46, 37.46], [-2.52, 1.82, 37.46], [-5.68, 5.47, 36.53], [-6.26, 1.82, 36.53], [-2.03, 1.82, 35.24], [-3.6, 5.46, 35.24], [-0.46, 5.47, 35.24], [-5.16, 1.82, 35.25], [-1.54, 4.16, 35.24], [-4.09, 3.13, 35.24], [-1.54, 6.77, 35.24], [-4.09, 0.51, 35.24], [-6.3, 1.82, 33.98], [-5.64, 5.46, 33.97], [-2.58, 1.83, 33.03], [-3.05, 5.46, 33.03], [-5.1, 5.48, 31.78], [-0.53, 1.8, 31.78], [-3.63, 1.82, 31.66], [-2.0, 5.46, 31.67], [-4.75, 0.53, 31.67], [-0.88, 6.75, 31.68], [-4.78, 3.09, 31.61], [-0.86, 4.19, 31.63], [-3.17, 5.41, 30.48], [-2.44, 1.86, 30.48]], "largest_force_eV_per_A": 0.045}, "notes_on_the_results": {"warnings": ["KPrS₂'s bare levels, and so the dipole, are those of its partly filled plane, and may be far from a real surface's. So may the line-up, where the crystals hardly bond.", "In the slab of TbAsO₄, the elements' potentials have shifted from the bulk's by amounts that differ by 0.36 eV, and their mean places its edges.", "In r²SCAN's narrower gaps the two crystals' bands overlap, so charge that passes between them may make the offsets too small."]}, "run_times": ["structure search with the learned potential PET-MAD and D3 (216 atoms): 552 s on 16 vCPUs (AMD EPYC).", "r²SCAN+rVV10 potentials and edges of a bulk crystal in our DFT code, 2 runs (4 to 12 atoms): 5 to 10 s each on 16 vCPUs (AMD EPYC).", "HSE06 band edges of a bulk crystal in our DFT code, 2 runs (4 to 12 atoms): 12 to 72 s each on 16 vCPUs (AMD EPYC).", "r²SCAN+rVV10 relaxation of a slab in our DFT code, 3 runs (72 to 216 atoms): 47 to 572 s each on 16 vCPUs (AMD EPYC).", "r²SCAN+rVV10 single point of a slab in our DFT code, 3 runs (72 to 216 atoms): 65 to 413 s each on 16 vCPUs (AMD EPYC, Intel Xeon)."]}